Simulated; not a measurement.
{"formula": "WRu4Al3", "space_group": "I4/mmm", "property": "plasma frequency and Fermi velocity", "method": {"name": "r²SCAN", "program": "The DFT code and BoltzTraP2 26.3.1", "known_error": "In our tests on 28 metals, its plasma frequencies missed the measured ones by 13% in the median and were mostly too high, most of all in the magnets Fe and FeSn, at 1.7 and 2.6 times the measured."}, "notes": ["BoltzTraP2 interpolated the bands from 444 irreducible k-points. The sums over the Fermi surface are at 300 K, without spin–orbit coupling. The plasma frequency is Drude's, unscreened. All electrons are taken to have one mean free path λ, which isn't calculated. Correlations that make electrons heavier are left out."], "structure": {"cell": {"a": 4.262, "c": 12.036}, "sites": [["W", "2a", 0, 0, 0], ["Ru", "8g", 0, 0.5, 0.1256], ["Al", "2b", 0, 0, 0.5], ["Al", "4e", 0, 0, 0.2524]], "relaxed_in": "r²SCAN", "starting_structure": "a guess, made by putting other elements into another crystal's structure, and relaxing or resizing it with learned potentials"}, "values": {"plasma_frequency_eV": 4.01, "rms_fermi_velocity_1e5_m_per_s": 5.68, "resistivity_times_mean_free_path_1e-16_ohm_m2": 18.9, "lowest_plasma_frequency_eV": 3.31, "highest_plasma_frequency_eV": 4.32, "resistivity_times_mean_free_path_along_best_axis_1e-16_ohm_m2": 17.7, "resistivity_times_mean_free_path_along_worst_axis_1e-16_ohm_m2": 22.0}, "ground_state": {"method": "r²SCAN", "program": "dft", "energy_above_hull_meV_per_atom": 0, "magnetic_order": "none"}, "notes_on_the_results": {"notes": ["The plasma frequency is 4.32 eV in the ab plane and 3.31 along c, with a root mean square of 4.01. On their own k-mesh, these sums have 0.26 states per eV and atom at the Fermi level.", "The resistivity times λ is 17.7 × 10⁻¹⁶ Ω m² in the ab plane and 22.0 along c, with a harmonic mean of 18.9."]}, "run_times": {"this_property": ["r²SCAN single point with band energies, 2 runs (8 atoms, 400 k-points): 11 s (bands at 87 k-points) and 15 s (bands at 180 k-points) on 4 vCPUs (AMD EPYC).", "r²SCAN single point with band energies, 3 runs (8 atoms, 400 k-points): from 10 s to 13 s (both of those: bands at 320 k-points) on 16 vCPUs (AMD EPYC), summing to 33 s.", "BoltzTraP2, band interpolation and Boltzmann transport, 3 runs (8 atoms, 6 bands): from 5 s (87 irreducible k-points) to 8 s (444 irreducible k-points) on 4 vCPUs (AMD EPYC), summing to 19 s.", "Together these used 12 vCPU-minutes."]}}